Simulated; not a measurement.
{"formula": "K3GdV2O8", "space_group": "P2_1/m", "property": "orbital make-up of the electronic states", "method": {"name": "r²SCAN, with Löwdin's projections of the states", "program": "our DFT code", "known_error": "In our tests on 61 crystals, our DFT code and VASP agreed within 0.05 eV on a centre and 1 point on a share nine times in ten, but another choice of orbitals often changes a share by 10 to 60% of itself, and typically moves a centre by 0.1 eV, or by 0.3 for an early metal's d and 0.7 for a metal's p."}, "notes": ["Our DFT code projects the states on free atoms' orbitals, made orthogonal by Löwdin's method, and our own script averages over energy, so counts and shares are approximate.", "A shell's centre is the mean energy of the middle 80% of its filled states, over all its element's atoms, and its marks are the means around their 10% and 90% points. Its count includes its share of the bonds, so a formally empty shell has one too.", "What a shell has below the lowest energy that is counted, as in the 2s bands of N, O and F, is left out, so its count can be short.", "r²SCAN puts Gd's filled 4f states about 3 eV too high, and its empty ones too low.", "Energies are from the valence-band top, and states are counted down to −12 eV, or −17 for K 3p. A shell may have gaps between its marks, so its centre is a mean and needn't be a level. Weight in a distant band can pull a mark far out, and the centre too.", "The shares of the highest filled and the lowest empty state are means over any states that are degenerate with them. Those within 0.3 eV can differ, since a flatter band nearby can outweigh that state.", "The rest of the states lies in shells that aren't named, such as most elements' outer s, or in no orbital, as between the atoms. Most metals' empty p shells aren't projected on, so their neighbours' counts and shares take in part of that weight.", "The d shell of Gd is wide enough to take in part of the neighbours' states, so its weight in the filled states can be too high.", "These states are calculated without spin–orbit coupling, which would split Gd 4f.", "The remaining notes are on the crystal's structure and ground state.", "In a wide-gap oxide of Ti, V, Nb, Ta, Mo or W, the gap in r²SCAN is typically 0 to 15% below the measured edge of absorption, by our tests.", "r²SCAN can choose the wrong magnetic order, or give one to a crystal that really has none."], "caution": "The crystal's structure or ground state is in some doubt; see the notes after the results.", "values": {"filled_shells": {"K 3p": {"electrons_per_atom": 6.0, "centre_eV": -11.38, "lower_mark_eV": -11.8, "upper_mark_eV": -11.1}, "Gd 5d": {"electrons_per_atom": 1.1, "centre_eV": -2.47, "lower_mark_eV": -3.3, "upper_mark_eV": -1.0}, "Gd 4f": {"electrons_per_atom": 7.1, "centre_eV": -2.19, "lower_mark_eV": -2.7, "upper_mark_eV": -1.6}, "V 3d": {"electrons_per_atom": 3.0, "centre_eV": -2.82, "lower_mark_eV": -3.4, "upper_mark_eV": -2.0}, "O 2p": {"electrons_per_atom": 4.9, "centre_eV": -1.73, "lower_mark_eV": -3.1, "upper_mark_eV": -0.3}}, "shares_within_0.3_eV_of_the_valence_band_top_percent": {"O 2p": 98, "Gd 4f": 1, "the rest": 1}, "shares_within_0.3_eV_of_the_conduction_band_bottom_percent": {"V 3d": 65, "O 2p": 23, "Gd 5d": 4, "Gd 4f": 4, "the rest": 4}, "shares_of_the_highest_filled_state_percent": {"O 2p": 98, "Gd 4f": 1, "the rest": 1}, "shares_of_the_lowest_empty_state_percent": {"V 3d": 64, "O 2p": 20, "Gd 5d": 11, "the rest": 5}, "other_spins_edge_below_the_valence_band_top_eV": 0.02, "other_spins_edge_above_the_conduction_band_bottom_eV": 0.03, "top_and_bottom_have_opposite_spins": false}, "structure": {"cell": {"a": 7.499, "b": 5.91, "c": 9.796, "beta": 90.73}, "sites": [["K", "2e", -0.0027, 0.25, 0.3085], ["K", "2e", 0.1351, 0.25, 0.9163], ["K", "2e", 0.6886, 0.25, 0.5801], ["Gd", "2e", 0.4917, 0.25, 0.2112], ["V", "2e", 0.2622, 0.25, 0.5898], ["V", "2e", 0.6881, 0.25, 0.9244], ["O", "2e", 0.0391, 0.25, 0.5948], ["O", "2e", 0.3326, 0.25, 0.4237], ["O", "2e", 0.4701, 0.25, -0.0337], ["O", "2e", 0.7952, 0.25, 0.079], ["O", "4f", 0.2602, 0.5123, 0.1685], ["O", "4f", 0.3416, 0.0116, 0.6718]], "relaxed_in": "r²SCAN", "starting_structure": "a guess, made by putting other elements into another crystal's structure, and relaxing or resizing it with learned potentials"}, "ground_state": {"method": "r²SCAN", "program": "our DFT code", "energy_above_hull_meV_per_atom": 0, "magnetic_order": "ferromagnetic", "kind_of_order_is_decided_in_this_method": false}, "notes_on_the_results": {"notes": ["The highest energy at which K 3p holds most of the states is −11.06 eV, and the next band begins 7.30 eV above that.", "The remaining notes are on the crystal's structure and ground state.", "The crystal's relaxation moved far from the starting structure.", "The magnetic order is undecided, since the lowest states are too close to rank with confidence."]}, "run_times": {"this_property": ["Our DFT code, r²SCAN single point with density of states (28 atoms, 60 k-points, 480-point k-mesh for the density of states, spin-polarised): 5.9 min on 16 vCPUs (Intel Xeon)."]}}